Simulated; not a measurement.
{"series": "The cleavage of hexagonal-diamond Si", "what_changes": "the plane", "about": "These values are gathered from the members' own records, and the series may have further members that aren't given here. A pair of members is compared in the methods that have both. The methods disagree on it if two put it in opposite orders, each by more than any stated margin, and it's otherwise too close to tell if one is within that margin. Signs are counted likewise. A percentage is null where the mean size is within the margin. Agreement between methods doesn't show that they're right.", "quantities": [{"quantity": "the lowest relaxed work of separation, in J/m²", "methods_and_checks": ["The work of separation is the energy to part the crystal at a cut, per unit area, and so is the sum of the two new faces' energies. The rigid one moves the two sides apart with no atom relaxed, and the traction is its slope with the opening. r²SCAN relaxed a member in VASP 6.6.1 (a patched build), and any other functional is a single point on its structures, strained to its own lattice but for HSE06 and r²SCAN+rVV10. On the cases calculated so far, the main method missed its check against published measurements, most of them taken from abstracts or at second hand: Griffith's toughness was off by 31% (0.18 MPa√m) at the median of 37 measured planes of brittle crystals, and too low in 25, and the order was right in 92% of the pairs whose measurements differ by over 30%. The plane of lowest toughness was one that is seen to cleave most readily in 36 of 47 crystals."], "members": [{"member": "(0 0 0 1)", "note": "The grid moves Bader's charges by up to 0.08 e among a slab's like atoms, so their mean is given, and a smaller charge means nothing. The wider slab's relaxation reaches its held middle, whose bonds changed by up to 4.3% and whose forces reach 0.6 eV/Å. So a thicker slab may give a lower work.", "r2SCAN": 2.95, "PBEsol": 2.79, "r2SCAN+rVV10": 3.22, "HSE06": 2.98}, {"member": "(1 0 -1 0)", "note": "The grid moves Bader's charges by up to 0.06 e among a slab's like atoms, so their mean is given, and a smaller charge means nothing.", "r2SCAN": 2.66, "PBEsol": 2.53, "r2SCAN+rVV10": 2.92, "HSE06": 2.69}], "agreement": {"margin": 0.03, "all methods": {"on_each_member's_sign": {"agree": 2, "disagree": 0}, "on_each_pair's_order": {"agree": 1, "disagree": 0}}, "PBEsol against r2SCAN": {"on_each_member's_sign": {"agree": 2, "disagree": 0}, "on_each_pair's_order": {"agree": 1, "disagree": 0}, "mean_difference": -0.145, "mean_absolute_difference_as_percent_of_the_mean_size": 5.2, "mean_absolute_difference_in_changes_between_members_as_percent_of_their_mean_size": 10.3}, "r2SCAN+rVV10 against r2SCAN": {"on_each_member's_sign": {"agree": 2, "disagree": 0}, "on_each_pair's_order": {"agree": 1, "disagree": 0}, "mean_difference": 0.265, "mean_absolute_difference_as_percent_of_the_mean_size": 9.4, "mean_absolute_difference_in_changes_between_members_as_percent_of_their_mean_size": 3.4}, "HSE06 against r2SCAN": {"on_each_member's_sign": {"agree": 2, "disagree": 0}, "on_each_pair's_order": {"agree": 1, "disagree": 0}, "mean_difference": 0.03, "mean_absolute_difference_as_percent_of_the_mean_size": 1.1, "mean_absolute_difference_in_changes_between_members_as_percent_of_their_mean_size": 0.0}}}, {"quantity": "the rigid work of separation, in J/m²", "methods_and_checks": ["The work of separation is the energy to part the crystal at a cut, per unit area, and so is the sum of the two new faces' energies. The rigid one moves the two sides apart with no atom relaxed, and the traction is its slope with the opening. r²SCAN relaxed a member in VASP 6.6.1 (a patched build), and any other functional is a single point on its structures, strained to its own lattice but for HSE06 and r²SCAN+rVV10. On the cases calculated so far, the main method missed its check against published measurements, most of them taken from abstracts or at second hand: Griffith's toughness was off by 31% (0.18 MPa√m) at the median of 37 measured planes of brittle crystals, and too low in 25, and the order was right in 92% of the pairs whose measurements differ by over 30%. The plane of lowest toughness was one that is seen to cleave most readily in 36 of 47 crystals."], "members": [{"member": "(0 0 0 1)", "note": "The grid moves Bader's charges by up to 0.08 e among a slab's like atoms, so their mean is given, and a smaller charge means nothing. The wider slab's relaxation reaches its held middle, whose bonds changed by up to 4.3% and whose forces reach 0.6 eV/Å. So a thicker slab may give a lower work.", "r2SCAN": 3.27, "PBEsol": 3.41, "r2SCAN+rVV10": 3.53}, {"member": "(1 0 -1 0)", "note": "The grid moves Bader's charges by up to 0.06 e among a slab's like atoms, so their mean is given, and a smaller charge means nothing.", "r2SCAN": 3.09, "PBEsol": 2.92, "r2SCAN+rVV10": 3.35}], "agreement": {"margin": 0.03, "all methods": {"on_each_member's_sign": {"agree": 2, "disagree": 0}, "on_each_pair's_order": {"agree": 1, "disagree": 0}}, "PBEsol against r2SCAN": {"on_each_member's_sign": {"agree": 2, "disagree": 0}, "on_each_pair's_order": {"agree": 1, "disagree": 0}, "mean_difference": -0.015, "mean_absolute_difference_as_percent_of_the_mean_size": 4.9, "mean_absolute_difference_in_changes_between_members_as_percent_of_their_mean_size": 172.2}, "r2SCAN+rVV10 against r2SCAN": {"on_each_member's_sign": {"agree": 2, "disagree": 0}, "on_each_pair's_order": {"agree": 1, "disagree": 0}, "mean_difference": 0.26, "mean_absolute_difference_as_percent_of_the_mean_size": 8.2, "mean_absolute_difference_in_changes_between_members_as_percent_of_their_mean_size": 0.0}}}, {"quantity": "the peak of the rigid traction, in GPa", "methods_and_checks": ["The work of separation is the energy to part the crystal at a cut, per unit area, and so is the sum of the two new faces' energies. The rigid one moves the two sides apart with no atom relaxed, and the traction is its slope with the opening. r²SCAN relaxed a member in VASP 6.6.1 (a patched build), and any other functional is a single point on its structures, strained to its own lattice but for HSE06 and r²SCAN+rVV10. On the cases calculated so far, the main method missed its check against published measurements, most of them taken from abstracts or at second hand: Griffith's toughness was off by 31% (0.18 MPa√m) at the median of 37 measured planes of brittle crystals, and too low in 25, and the order was right in 92% of the pairs whose measurements differ by over 30%. The plane of lowest toughness was one that is seen to cleave most readily in 36 of 47 crystals."], "members": [{"member": "(0 0 0 1)", "note": "The grid moves Bader's charges by up to 0.08 e among a slab's like atoms, so their mean is given, and a smaller charge means nothing. The wider slab's relaxation reaches its held middle, whose bonds changed by up to 4.3% and whose forces reach 0.6 eV/Å. So a thicker slab may give a lower work.", "r2SCAN": 22.9, "PBEsol": 22.1, "r2SCAN+rVV10": 23.4}, {"member": "(1 0 -1 0)", "note": "The grid moves Bader's charges by up to 0.06 e among a slab's like atoms, so their mean is given, and a smaller charge means nothing.", "r2SCAN": 23.5, "PBEsol": 22.4, "r2SCAN+rVV10": 24.0}], "agreement": {"margin": 0.3, "all methods": {"on_each_member's_sign": {"agree": 2, "disagree": 0}, "on_each_pair's_order": {"agree": 0, "disagree": 0, "too_close_to_tell": 1}}, "PBEsol against r2SCAN": {"on_each_member's_sign": {"agree": 2, "disagree": 0}, "on_each_pair's_order": {"agree": 0, "disagree": 0, "too_close_to_tell": 1}, "mean_difference": -0.95, "mean_absolute_difference_as_percent_of_the_mean_size": 4.1, "mean_absolute_difference_in_changes_between_members_as_percent_of_their_mean_size": 50.0}, "r2SCAN+rVV10 against r2SCAN": {"on_each_member's_sign": {"agree": 2, "disagree": 0}, "on_each_pair's_order": {"agree": 1, "disagree": 0}, "mean_difference": 0.5, "mean_absolute_difference_as_percent_of_the_mean_size": 2.2, "mean_absolute_difference_in_changes_between_members_as_percent_of_their_mean_size": 0.0}}}, {"quantity": "Griffith's toughness at its least, in MPa√m", "methods_and_checks": ["The work of separation is the energy to part the crystal at a cut, per unit area, and so is the sum of the two new faces' energies. The rigid one moves the two sides apart with no atom relaxed, and the traction is its slope with the opening. r²SCAN relaxed a member in VASP 6.6.1 (a patched build), and any other functional is a single point on its structures, strained to its own lattice but for HSE06 and r²SCAN+rVV10. On the cases calculated so far, the main method missed its check against published measurements, most of them taken from abstracts or at second hand: Griffith's toughness was off by 31% (0.18 MPa√m) at the median of 37 measured planes of brittle crystals, and too low in 25, and the order was right in 92% of the pairs whose measurements differ by over 30%. The plane of lowest toughness was one that is seen to cleave most readily in 36 of 47 crystals."], "members": [{"member": "(0 0 0 1)", "note": "The grid moves Bader's charges by up to 0.08 e among a slab's like atoms, so their mean is given, and a smaller charge means nothing. The wider slab's relaxation reaches its held middle, whose bonds changed by up to 4.3% and whose forces reach 0.6 eV/Å. So a thicker slab may give a lower work.", "r2SCAN": 0.73}, {"member": "(1 0 -1 0)", "note": "The grid moves Bader's charges by up to 0.06 e among a slab's like atoms, so their mean is given, and a smaller charge means nothing.", "r2SCAN": 0.68}]}]}